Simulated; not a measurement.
{"material": "Pnma CaZrO₃(100) on P-43m Cu₃NbSe₄(110)", "family": "junctions of semiconductors and insulators", "design": {"substrate": "Cu3NbSe4", "film": "CaZrO3", "fit": 1}, "method": "One abrupt interface between two stoichiometric slabs in vacuum, at 0 K, with the film strained to the substrate. Indices are on the axes of each space group's standard setting. Each crystal was relaxed beforehand in r²SCAN+rVV10 in VASP. The learned potential PET-MAD ranked its faces and endings, and with D3 chose the arrangement, and but for magnetic metals and some other magnets set the film's thinning and inner displacements and each slab's far face, which DFT holds as they are. r²SCAN+rVV10 in our DFT code (PAW, 480 eV, dipole correction) relaxed up to 6 Å on each side of the interface, and the same atoms of each slab alone, for up to three pairs of endings. The values are those of the pair with the highest work of separation less the cost of its two cuts, which is the potential's less what the bare slabs gain in DFT. Band edges are those of the unstrained bulk crystals in HSE06, plus any spin–orbit shift from r²SCAN in VASP, lined up by the atoms' potentials in each slab's middle, and followed to the interface along any field there.", "check_against_measurements": {"summary": "The valence offsets were compared with published measurements on 103 pairs, whatever face was measured, and the conduction offsets on 40, many of them derived from measured gaps. They were 0.91 and 0.93 eV off (root mean square). Half of the valence offsets were within 0.38 eV, but 19 missed by over 1 eV, and the worst by 3.9 eV. Sorted afterwards, those with a face that is said to be made neutral by a partly filled plane, or with a warning of a field, did no better than predicting no change, and those with a gap of over 6 eV were about 1.2 eV off. The work and the dipole are unchecked. About a fifth of the library was added after this comparison: most of its magnets, ordered alloys and semimetals, every crystal of over 24 atoms, and those with Pr, Nd or a noble gas.", "properties": {"valence offset": {"bar": "missed, with a mean error in a change of 0.92 eV, against a bar of 0.35 and 1.76 for predicting no change", "least_change_taken_as_resolved": "0.95 eV"}, "conduction offset": {"bar": "missed, with a mean error in a change of 0.70 eV, against a bar of 0.35 and 1.42 for predicting no change", "least_change_taken_as_resolved": "0.95 eV"}}}, "warnings": ["Nothing tests how far the two crystals would react in time, or whether this interface could be grown. Other faces, endings or oxygen contents can give very different values."], "caution": "Some of these results are doubtful; see the notes after them.", "substrate": {"formula": "Cu3NbSe4", "space_group": "P-43m", "lattice_lengths_A": [5.622, 5.622, 5.622], "face": "(110)", "cells_in_the_ending": 1, "outer_planes_before_relaxing": "CuSe, CuNbSe₂ at 2.0 Å (the cut goes through a plane of Cu₂Se₂, and leaves it partly filled, with CuSe)", "on_the_relaxed_bare_face": "each element's outermost atom lies at a depth of 0.0 Å for Se, 0.4 Å for Cu and 2.0 Å for Nb", "hse06_gap_eV": 2.15, "r2scan_rvv10_gap_without_spin_orbit_coupling_eV": 1.51, "spin_orbit_coupling_included": true, "bare_ionisation_energy_eV": 5.36, "bare_electron_affinity_eV": 3.22}, "film": {"formula": "CaZrO3", "space_group": "Pnma", "lattice_lengths_A": [5.766, 7.999, 5.572], "face": "(100)", "cells_in_the_ending": 1, "outer_planes_before_relaxing": "O₂, CaO at 0.9 Å, Zr₂O at 1.2 Å, Ca at 1.5 Å", "on_the_relaxed_bare_face": "each element's outermost atom lies at a depth of 0.0 Å for O, 0.7 Å for Ca and 0.9 Å for Zr", "note": "The lattice lengths are the unstrained crystal's, and the bare levels the strained film's.", "hse06_gap_eV": 5.63, "r2scan_rvv10_gap_without_spin_orbit_coupling_eV": 4.57, "spin_orbit_coupling_included": true, "bare_ionisation_energy_eV": 7.5, "bare_electron_affinity_eV": 1.87}, "fit": "1 cell of CaZrO₃(100) on 1 of Cu₃NbSe₄(110), with [001] along [001], in 44.7 Å² and 118 atoms; the film is strained by +0.9% and −0.6% in the plane and −0.1% along its normal", "values": {"valence_offset_eV": -2.29, "conduction_offset_eV": 1.19, "work_of_separation_J_per_m2": 0.97, "shortest_distance_across_A": 1.87, "interface_dipole_eV": -0.16, "alignment": "straddling (type I), with the lower conduction edge in Cu₃NbSe₄ and the higher valence edge in Cu₃NbSe₄"}, "standard_errors": {}, "definitions": {"valence_offset_eV": "The film's valence edge less the substrate's.", "conduction_offset_eV": "The film's conduction edge less the substrate's.", "work_of_separation_J_per_m2": "The energy to part the interface into two relaxed slabs, with the film still strained.", "shortest_distance_across_A": "The shortest distance between an atom of the substrate and one of the film.", "interface_dipole_eV": "How far joining raises the film's levels against the substrate's, from where a common vacuum level puts them."}, "search": ["the learned potential PET-MAD, with D3's dispersion, relaxed 32 placings, and has a work of separation of 1.04 J/m² for this one", "Cu₃NbSe₄ ends, before relaxing and in one cell of its face, in CuSe, CuNbSe₂ at 2.0 Å (the cut goes through a plane of Cu₂Se₂, and leaves it partly filled, with CuSe)", "CaZrO₃ ends, before relaxing and in one cell of its face, in O₂, CaO at 0.9 Å, Zr₂O at 1.2 Å, Ca at 1.5 Å"], "other_endings": [], "bonding": "shortest distance across 1.87 Å (O–Cu, the film's atom first); contacts within 1.17 times their covalent radii and 0.7 Å of both atoms' shortest: O–Cu 2.2 per nm² at 1.87 Å, Ca–Se 2.2 per nm² at 3.11 Å, Zr–Se 2.2 per nm² at 3.18 Å", "structure": {"cell_A": [[5.622, 0.0, 0.0], [0.0, 7.951, 0.0], [0.0, 0.0, 57.6]], "symbols": "Se Cu Cu Nb Se Se Se Cu Cu Se Cu Nb Se Se Se Cu Cu Se Cu Nb Se Se Se Cu Cu Se Cu Nb Se Se Se Cu Cu Se Cu Nb Se Se Se Cu Cu Se Cu Nb Se Se Cu Se O O Ca O Zr Zr O Ca O O O O Ca O Zr Zr O Ca O O O O Ca O Zr Zr O Ca O O O O Ca O Zr Zr O Ca O O O O Ca O Zr Zr O Ca O O O O Ca O Zr Zr O Ca O O O O Ca O Zr Zr O Ca O O", "substrate_atoms": 48, "positions_from_the_learned_potential_A": [[4.3, 0.24, 6.6], [3.05, 2.12, 7.1], [0.01, 0.03, 8.62], [2.81, 7.94, 8.57], [1.38, 2.06, 8.71], [1.4, 6.0, 8.57], [4.23, 3.98, 10.59], [2.76, 5.95, 10.57], [2.85, 1.96, 10.63], [4.21, 7.91, 10.59], [0.0, 3.98, 12.58], [2.81, 3.98, 12.58], [1.4, 5.98, 12.58], [1.4, 1.98, 12.58], [4.23, 0.0, 14.56], [2.81, 1.99, 14.57], [2.81, 5.96, 14.57], [4.23, 3.98, 14.58], [0.0, 0.0, 16.56], [2.81, 0.0, 16.56], [1.4, 2.0, 16.56], [1.4, 5.95, 16.56], [4.23, 3.98, 18.53], [2.81, 5.96, 18.55], [2.81, 1.99, 18.55], [4.23, 0.0, 18.56], [0.0, 3.98, 20.54], [2.81, 3.98, 20.54], [1.4, 5.98, 20.54], [1.4, 1.98, 20.54], [4.23, 0.0, 22.51], [2.81, 1.99, 22.52], [2.81, 5.96, 22.52], [4.23, 3.98, 22.54], [0.0, 0.0, 24.51], [2.81, 0.0, 24.51], [1.4, 2.0, 24.51], [1.4, 5.95, 24.51], [4.24, 3.91, 26.49], [2.89, 5.9, 26.42], [2.75, 1.96, 26.54], [4.22, 7.94, 26.51], [0.05, 3.94, 28.45], [2.85, 3.99, 28.5], [1.38, 5.96, 28.31], [1.49, 2.01, 28.6], [2.51, 5.93, 30.35], [4.33, 4.33, 30.49], [5.41, 2.74, 50.99], [5.41, 6.44, 51.0], [0.59, 0.62, 50.32], [2.98, 4.59, 50.51], [3.71, 6.48, 50.08], [3.71, 2.7, 50.07], [3.87, 0.62, 50.02], [0.8, 4.6, 50.05], [1.82, 2.19, 49.02], [1.82, 6.99, 49.02], [4.55, 3.01, 48.31], [4.55, 6.17, 48.31], [3.44, 0.61, 47.58], [1.33, 4.59, 47.55], [0.76, 6.58, 47.3], [0.77, 2.61, 47.3], [0.11, 0.61, 47.1], [3.6, 4.59, 46.91], [2.4, 2.14, 46.11], [2.4, 7.04, 46.11], [5.23, 3.05, 45.55], [5.23, 6.13, 45.55], [0.8, 0.62, 44.69], [2.93, 4.59, 44.64], [3.54, 6.58, 44.4], [3.54, 2.6, 44.4], [4.15, 0.61, 44.16], [0.65, 4.59, 44.1], [1.84, 2.15, 43.24], [1.84, 7.03, 43.24], [4.65, 3.06, 42.67], [4.65, 6.12, 42.67], [3.47, 0.61, 41.81], [1.34, 4.59, 41.76], [0.72, 6.58, 41.52], [0.73, 2.6, 41.52], [0.12, 0.61, 41.28], [3.61, 4.59, 41.22], [2.42, 2.15, 40.36], [2.42, 7.03, 40.36], [5.23, 3.05, 39.79], [5.23, 6.13, 39.79], [0.8, 0.62, 38.93], [2.93, 4.59, 38.88], [3.54, 6.58, 38.64], [3.54, 2.6, 38.64], [4.15, 0.61, 38.4], [0.65, 4.59, 38.34], [1.84, 2.15, 37.48], [1.84, 7.03, 37.48], [4.68, 3.04, 36.95], [4.65, 6.14, 36.9], [3.48, 0.65, 36.11], [1.31, 4.61, 35.98], [0.69, 6.6, 35.74], [0.7, 2.6, 35.71], [0.11, 0.62, 35.49], [3.59, 4.51, 35.53], [2.53, 2.22, 34.73], [2.47, 7.1, 34.67], [5.24, 3.07, 34.04], [5.32, 6.22, 33.94], [0.7, 0.6, 32.96], [3.04, 4.63, 33.3], [3.45, 6.66, 33.03], [3.38, 2.56, 32.91], [4.11, 0.63, 32.6], [0.83, 4.55, 32.7], [1.67, 2.45, 32.06], [1.78, 6.75, 31.89]], "relaxed_positions_A": [[4.3, 0.24, 6.6], [3.05, 2.12, 7.1], [0.01, 0.03, 8.62], [2.81, 7.94, 8.57], [1.38, 2.06, 8.71], [1.4, 6.0, 8.57], [4.23, 3.98, 10.59], [2.76, 5.95, 10.57], [2.85, 1.96, 10.63], [4.21, 7.91, 10.59], [0.0, 3.98, 12.58], [2.81, 3.98, 12.58], [1.4, 5.98, 12.58], [1.4, 1.98, 12.58], [4.23, 0.0, 14.56], [2.81, 1.99, 14.57], [2.81, 5.96, 14.57], [4.23, 3.98, 14.58], [0.0, 0.0, 16.56], [2.81, 0.0, 16.56], [1.4, 2.0, 16.56], [1.4, 5.95, 16.56], [4.23, 3.98, 18.53], [2.81, 5.96, 18.55], [2.81, 1.99, 18.55], [4.23, 0.0, 18.56], [0.0, 3.98, 20.54], [2.81, 3.98, 20.54], [1.4, 5.98, 20.54], [1.4, 1.98, 20.54], [4.23, 0.0, 22.51], [2.81, 1.99, 22.52], [2.81, 5.96, 22.52], [4.23, 3.98, 22.54], [0.0, 0.0, 24.51], [2.81, 0.0, 24.51], [1.4, 2.0, 24.51], [1.4, 5.95, 24.51], [4.24, 3.92, 26.47], [2.88, 5.91, 26.44], [2.77, 1.98, 26.53], [4.23, 7.95, 26.51], [0.04, 3.97, 28.44], [2.85, 4.0, 28.5], [1.38, 5.98, 28.32], [1.46, 2.03, 28.55], [2.51, 5.95, 30.35], [4.3, 4.32, 30.48], [5.4, 2.74, 51.03], [5.4, 6.44, 51.03], [0.58, 0.61, 50.35], [2.97, 4.59, 50.55], [3.7, 6.48, 50.11], [3.7, 2.7, 50.11], [3.86, 0.61, 50.05], [0.79, 4.59, 50.09], [1.81, 2.18, 49.06], [1.81, 6.99, 49.06], [4.54, 3.01, 48.35], [4.54, 6.16, 48.35], [3.43, 0.61, 47.62], [1.32, 4.59, 47.59], [0.75, 6.57, 47.34], [0.75, 2.6, 47.34], [0.1, 0.61, 47.14], [3.59, 4.59, 46.95], [2.39, 2.14, 46.14], [2.39, 7.04, 46.15], [5.22, 3.05, 45.59], [5.22, 6.12, 45.59], [0.78, 0.61, 44.73], [2.92, 4.59, 44.67], [3.52, 6.57, 44.43], [3.53, 2.6, 44.43], [4.13, 0.61, 44.19], [0.64, 4.59, 44.14], [1.83, 2.15, 43.28], [1.83, 7.03, 43.28], [4.64, 3.05, 42.71], [4.64, 6.12, 42.71], [3.45, 0.61, 41.85], [1.32, 4.59, 41.79], [0.71, 6.57, 41.55], [0.71, 2.6, 41.55], [0.1, 0.61, 41.32], [3.6, 4.59, 41.26], [2.41, 2.15, 40.4], [2.41, 7.03, 40.4], [5.22, 3.05, 39.83], [5.22, 6.12, 39.83], [0.78, 0.61, 38.97], [2.92, 4.59, 38.91], [3.52, 6.57, 38.67], [3.53, 2.6, 38.67], [4.13, 0.61, 38.43], [0.64, 4.59, 38.38], [1.83, 2.15, 37.52], [1.83, 7.03, 37.52], [4.67, 3.03, 36.97], [4.63, 6.13, 36.92], [3.47, 0.65, 36.16], [1.3, 4.61, 36.01], [0.68, 6.59, 35.78], [0.7, 2.6, 35.75], [0.1, 0.62, 35.53], [3.58, 4.5, 35.57], [2.52, 2.21, 34.76], [2.46, 7.11, 34.71], [5.25, 3.07, 34.07], [5.34, 6.22, 33.95], [0.71, 0.59, 33.0], [3.04, 4.63, 33.32], [3.46, 6.66, 33.08], [3.39, 2.55, 32.96], [4.12, 0.63, 32.63], [0.84, 4.54, 32.71], [1.68, 2.45, 32.1], [1.82, 6.74, 31.9]], "largest_force_eV_per_A": 0.062}, "notes_on_the_results": {"warnings": ["Cu₃NbSe₄'s bare levels, and so the dipole, are those of its partly filled plane, and may be far from a real surface's. So may the line-up, where the crystals hardly bond."]}, "run_times": ["structure search with the learned potential PET-MAD and D3 (118 atoms): 273 s on 16 vCPUs (AMD EPYC).", "r²SCAN+rVV10 potentials and edges of a bulk crystal in our DFT code, 2 runs (8 to 20 atoms): 6 s each on 16 vCPUs (AMD EPYC).", "HSE06 band edges of a bulk crystal in our DFT code (8 atoms): 23 s on 16 vCPUs (AMD EPYC).", "HSE06 band edges of a bulk crystal in our DFT code (20 atoms): 22 s on 60 vCPUs (AMD EPYC).", "r²SCAN+rVV10 relaxation of a slab in our DFT code, 3 runs (48 to 118 atoms): 53 to 653 s each on 16 vCPUs (AMD EPYC, Intel Xeon).", "r²SCAN+rVV10 single point of a slab in our DFT code, 3 runs (48 to 118 atoms): 42 to 300 s each on 16 vCPUs (AMD EPYC, Intel Xeon)."]}